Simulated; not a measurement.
{"reaction": "Ru(CH3)Cp(CO)2 + Al(CH3)3 → Ru(CH3)2(CO)2 + Al(CH3)2Cp", "what": "Exchange of ligands in the gas: Cp on Ru changes places with CH3 on the Al of Al(CH3)3.", "abbreviations": {"Cp": "cyclopentadienyl, C5H5"}, "about": "One reaction of two uncharged molecules in the gas. The first is a precursor for atomic layer or chemical vapour deposition, a fragment of one or the product of its earlier exchanges, and the other a co-reactant, etchant, by-product or radical that it may meet. Such reactions run where doses overlap, and are only analogues of those on a surface. The reaction was listed by rule, so the same pair may react faster in another way, and its molecules may never have been made. Each is taken as a monomer, though some, such as BH3 and many of Al's, dimerise. Formulas show which atoms are joined, and no multiple bonds.", "method": {"program": "PySCF 2.15.1, in Gaussian basis sets with density fitting. Elements beyond Kr have scalar-relativistic core potentials, and lighter ones no relativity.", "search": "The learned potential OrbMol-v2 searched each molecule's shapes, conformers and spins. It sought the path from random guesses with the bonds half made, and by drawing the free molecules together, and followed each saddle down on both sides. Isomers of one complex are taken to interconvert freely.", "structures": "The lowest few forms of each molecule and the lowest path's saddles were relaxed in ωB97X-D3(BJ), in def2-TZVP with def2-SVP on C and H. So were that path's intermediates, and the reactants' complex and the deepest one where the potential binds them by over 34 kJ/mol, in one whole spin. That functional also gave the harmonic vibrations (by finite differences), the dipoles, the Mayer bond orders and the Hirshfeld charges, whose free atoms are spherical, spin-restricted Hartree–Fock ones. A structure that is marked as repeated is ωB97X-V's instead, as are its vibrations.", "energies": "Single points on those structures in def2-TZVPD, with no counterpoise correction. ωB97M-V is the main method, and each molecule has the spin that is lowest in it. Open shells are unrestricted, and so is a singlet saddle, pair's complex or molecule with a partly filled d shell, where ωB97X-D3(BJ) finds that lower. Those states were tested for stability only in that functional, from which the others start. The d⁰ molecules of Cr, Ru and Os were tested too, unless a doubt says otherwise, but are taken as open shells only where all four functionals prefer that by 8 kJ/mol or more, since exact exchange favours it. Other singlet molecules are restricted and untested. r²SCAN has no exact exchange, and usually puts barriers too low. Spin–orbit coupling is left out, but for the levels of free O, OH and halogen atoms, which are from separate first-order PBE0 runs in our DFT code.", "thermal_terms": "Ideal gases at 1 bar, of rigid rotors with unscaled harmonic vibrations, each in one conformer. The entropy of modes under about 100 cm⁻¹ is damped by Grimme's formula. All the methods share these terms.", "rates": "Transition-state theory from the free reactants over each saddle, with Eckart's tunnelling. That is in series with their meeting, as hard spheres 5 Å across, and with the products' parting, by detailed balance with such a meeting (or for a single product, with its falling apart at kT/h). They're forward rates, in the limit of high pressure, with any complex in a steady state. An error of 10 kJ/mol changes one eightfold at 300 °C. The shared entropies' error can be tenfold too, and isn't in the spread."}, "known_errors": ["Against measurements on small molecules, ωB97M-V missed three of our five marks. Its reaction enthalpies are off by 7 kJ/mol on average (8%) in 27 cases with no transition metal, which passed, and by 20 (24%) in 14 with one, which missed. Its 16 rates of abstraction are off threefold on average, which passed. Its 12 other rates are off twentyfold, and their changes between like cases by 106%, which missed. The worst are its only two of transition metals: Ti(NMe2)4 with NH3 is ten million times too slow, for no known reason, and Fe(CO)4 with H2, which changes spin, 20,000 times too fast. Its 20 activation energies are off by 7 kJ/mol (42%), which missed. In that order CCSD(T), which lacks that Ti case, is off by 6%, 16%, elevenfold, eightfold and 21%. Four more cases have no calculated rate. Nearly all the rates are of silanes and germanes, and none is of Mo, W, Ru, Rh or Ir, nor of an exchange between centres, a silylation, an addition to an oxo or a transfer of O.", "In 47 random cases with a rate, most of them small, a separate search from other random starts gave one over ten times higher in 1 (2%), by 300,000 times, and over ten times lower in 2.", "DFT refines only the potential's lowest saddle for a stage, unless that fails. "], "molecules": {"Ru(CH3)Cp(CO)2": {"spin": "singlet", "reacting_bonds": ["Ru–C 2.25 Å, order 0.38; summed over that group's 5 donor atoms, 1.84"], "charges_e": ["Ru +0.33"], "dipole_D": 3.07, "symmetry_number": 1}, "Al(CH3)3": {"spin": "singlet", "reacting_bonds": ["Al–C 1.96 Å, order 1.05"], "dipole_D": 0.01, "symmetry_number": 6}, "Ru(CH3)2(CO)2": {"spin": "singlet", "reacting_bonds": ["Ru–C 2.04 Å, order 1.09"], "charges_e": ["Ru +0.42"], "dipole_D": 2.13, "symmetry_number": 1}, "Al(CH3)2Cp": {"spin": "singlet", "reacting_bonds": ["Al–C 2.26 Å, order 0.42; summed over that group's 5 donor atoms, 1.88"], "charges_e": ["Al +0.50"], "dipole_D": 0.93, "symmetry_number": 1}}, "reaction_enthalpy_at_298_K_kJ_mol": {"ωB97M-V": 210.4, "PW6B95-D3(BJ)": 196.2, "PBE0-D3(BJ)": 197.2, "r²SCAN-D4": 191.5, "range": "18.9 kJ/mol, 10% of their mean size", "signs": "agree"}, "of_which_zero_point_kJ_mol": -3.2, "reaction_entropy_at_298_K_J_mol_K": 30.7, "ωB97M-V_reaction_free_energy_at_1_bar_kJ_mol": {"100 °C": 198.8, "200 °C": 195.3, "300 °C": 191.8, "400 °C": 188.2}, "paths": [{"whole_spin": "singlet", "tries": 64, "path": "The lowest found. A lower one may exist.", "stages": [{"saddle_between": "the reactants' complex and an intermediate with both the old and the new bonds, by descents on the potential, whose saddle is like this one", "imaginary_mode_cm-1": "136i", "enthalpy_over_the_free_reactants_at_298_K_kJ_mol": {"ωB97M-V": 107.7, "PW6B95-D3(BJ)": 94.6, "PBE0-D3(BJ)": 100.4, "r²SCAN-D4": 91.4, "range": "16.3 kJ/mol, 17% of their mean size", "signs": "agree"}, "of_which_zero_point_kJ_mol": 4.0, "entropy_at_298_K_J_mol_K": -190.2, "parting": ["Ru–C 2.32 Å, order 0.34; summed over that group's 5 donor atoms, 1.15", "Al–C 2.00 Å, order 0.93"], "forming": ["Ru–C 2.80 Å, order 0.15", "Al–C 2.45 Å, order 0.23; summed over that group's 5 donor atoms, 0.30"], "charge_on_the_first_reactants_atoms_e": 0.22, "structure_Å": "Ru 0.00 0.00 0.00; C -1.49 -1.16 -0.89; H -1.66 -2.04 -0.25; H -2.41 -0.57 -0.94; H -1.26 -1.51 -1.91; C -0.78 1.14 2.73; H -1.34 2.02 3.03; C 0.62 1.09 2.44; H 1.37 1.84 2.73; C 0.95 -0.26 2.10; H 1.95 -0.67 2.03; C -0.27 -1.00 2.07; H -0.35 -2.08 1.96; C -1.33 -0.12 2.46; H -2.38 -0.38 2.53; C 1.21 -1.25 -0.52; O 1.96 -2.05 -0.85; C 0.16 0.80 -1.69; O 0.27 1.22 -2.75; Al 0.26 2.88 0.80; C 0.07 4.34 2.11; H 0.06 5.30 1.56; H -0.84 4.31 2.72; H 0.93 4.39 2.80; C 1.94 2.96 -0.24; H 2.48 2.00 -0.31; H 2.63 3.68 0.23; H 1.76 3.31 -1.27; C -1.50 2.36 0.00; H -2.20 2.87 0.69; H -1.63 2.81 -1.00; H -1.91 1.34 -0.06"}, {"repeated": "So it was repeated in ωB97X-V, which gave any structure and vibrations here.", "no_barrier": "On the potential the free products can fall together into an intermediate with both the old and the new bonds with no barrier. ωB97X-V single points at 18 places on that approach, from -8 to -178 kJ/mol over those molecules in their lowest spins (with the zero of the first run), show none over 4 kJ/mol, though one between two of them wouldn't show, and that functional and basis tend to bind more than ωB97M-V does."}], "lowest_complexes_found": [{"what": "the reactants' complex", "enthalpy_over_the_free_reactants_at_298_K_kJ_mol": {"ωB97M-V": -36.2, "PW6B95-D3(BJ)": -36.4, "PBE0-D3(BJ)": -31.2, "r²SCAN-D4": -27.4, "range": "9.0 kJ/mol, 27% of their mean size", "signs": "agree"}, "entropy_at_298_K_J_mol_K": -185.2, "parting": ["Ru–C 2.22 Å, order 0.43; summed over that group's 5 donor atoms, 2.04", "Al–C 1.97 Å, order 1.08"], "forming": ["Ru–C 3.84 Å, order 0.00", "Al–C 3.18 Å, order 0.04"], "charge_on_the_first_reactants_atoms_e": 0.31}, {"what": "an intermediate with both the old and the new bonds", "enthalpy_over_the_free_reactants_at_298_K_kJ_mol": {"ωB97M-V": 41.7, "PW6B95-D3(BJ)": 37.5, "PBE0-D3(BJ)": 34.4, "r²SCAN-D4": 32.3, "range": "9.4 kJ/mol, 26% of their mean size", "signs": "agree"}, "entropy_at_298_K_J_mol_K": -198.9, "parting": ["Ru–C 2.53 Å, order 0.32; summed over that group's 5 donor atoms, 0.56", "Al–C 2.05 Å, order 0.70"], "forming": ["Ru–C 2.33 Å, order 0.41", "Al–C 2.05 Å, order 0.68; summed over that group's 5 donor atoms, 0.98"], "other_bonds_between_the_two": ["Ru–Al 2.51 Å, order 0.28", "Ru–C 2.35 Å, order 0.39"], "charge_on_the_first_reactants_atoms_e": 0.0}]}], "rates": {"°C": [100, 200, 300, 400], "log10_rate_constant_cm3_per_molecule_and_s": {"ωB97M-V": [-37.4, -31.1, -27.0, -24.4], "PW6B95-D3(BJ)": [-35.4, -29.5, -25.7, -23.3], "PBE0-D3(BJ)": [-35.6, -29.6, -25.8, -23.7], "r²SCAN-D4": [-34.8, -29.0, -25.3, -23.0], "range": [2.6, 2.1, 1.7, 1.4]}, "ωB97M-V_log10_chance_per_collision": [-27.9, -21.6, -17.6, -15.0], "ωB97M-V_limited_at_300_°C_by": "the products' parting, so this is only a ceiling, and the need to line up can make the real rate far lower", "ωB97M-V_tunnelling_factor_at_the_highest_saddle": [1.0, 1.0, 1.0, 1.0]}, "run_times": ["search over shapes, conformers and spins, with the learned potential OrbMol-v2, 4 runs (13 to 19 atoms): 26 to 166 s each on 4 vCPUs (AMD EPYC).", "ωB97X-D3(BJ) relaxations and vibrations, and single points in four functionals, in PySCF, 3 runs (13 to 19 atoms): 686 to 2,860 s each on 8 vCPUs (AMD EPYC).", "ωB97X-D3(BJ) relaxations and vibrations, and single points in four functionals, in PySCF (13 atoms): 320 s on 4 vCPUs (AMD EPYC).", "search for a reaction's path, with the learned potential OrbMol-v2 (32 atoms): 2,214 s on 16 vCPUs (AMD EPYC).", "ωB97X-D3(BJ) saddle search and vibrations, and single points in four functionals, in PySCF (32 atoms): 6,913 s on 16 vCPUs (AMD EPYC).", "ωB97X-D3(BJ) single points along a path, and a saddle search from its top, in PySCF (32 atoms): 18,205 s on 16 vCPUs (AMD EPYC).", "ωB97X-V single points along a path, in PySCF (32 atoms): 3,437 s on 32 vCPUs (Intel Xeon).", "ωB97X-D3(BJ) relaxation of a complex, its vibrations, and single points in four functionals, in PySCF, 2 runs (32 atoms): 7,385 to 10,732 s each on 16 vCPUs (AMD EPYC, Intel Xeon)."]}